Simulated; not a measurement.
{"material": "amorphous Si₉₄Sc₆ oxynitride with 27% N", "family": "silicate, aluminate and oxynitride glasses", "design": {"Al": 0, "Mg": 0, "Sr": 0, "La": 0, "Y": 0, "Sc": 6, "Ta": 0, "Ti": 0, "nitrogen": 27}, "nominal_atomic_percent": {"Si": 34.36, "Sc": 2.19, "O": 46.32, "N": 17.13}, "method": "One small cell of this glass, which a learned potential quenched from the melt. r²SCAN in the DFT code relaxed the atoms without spin, in a cell whose volume the potential had set, and HSE06 was run on the result. A gap lies between a cell's highest filled and lowest empty levels at Γ, so tail and defect states count. The formation energy is from the elements' crystals and O₂ and N₂ molecules, with no correction. The quench is many orders of magnitude faster than any real melt's, and the glass has no hydrogen or pores, so a deposited film may be denser or lighter. This composition may crystallise, unmix or lose nitrogen when it is really melted.", "check_against_measurements": "None of these values has been checked against measurements.", "atoms_in_the_cell": {"N": 14, "O": 38, "Sc": 2, "Si": 28}, "shows_crystalline_order": false, "formation_energy_ev_per_atom": -2.356, "r2scan_gap_ev": 4.221, "hse06_gap_ev": 5.418, "relaxation": {"converged": true, "steps": 6, "energy_change_ev": -0.113, "largest_force_left_ev_per_angstrom": 0.043}, "structure_from_the_learned_potential": {"cubic_cell_side_angstrom": 10.278, "positions_angstrom": {"N": [[1.568, 5.498, 4.063], [6.647, 6.599, 4.002], [3.037, 8.969, 10.059], [5.686, 6.612, 9.498], [9.675, 4.01, 7.954], [6.956, 4.555, 8.061], [5.42, 9.573, 8.874], [1.58, 3.576, 10.012], [7.104, 1.78, 8.624], [4.917, 8.045, 1.749], [3.635, 1.611, 9.939], [0.54, 3.287, 5.586], [8.969, 6.618, 7.67], [2.109, 7.763, 2.189]], "O": [[2.694, 5.135, 1.761], [5.795, 9.103, 4.014], [7.872, 9.677, 2.249], [2.866, 9.997, 7.895], [3.78, 7.548, 7.87], [6.451, 1.012, 0.518], [2.31, 2.487, 1.984], [0.359, 9.37, 3.543], [7.944, 2.803, 6.234], [9.808, 7.01, 2.85], [8.069, 9.612, 9.736], [3.949, 6.789, 3.822], [8.253, 9.432, 4.824], [3.261, 4.109, 5.617], [7.516, 7.536, 0.928], [0.551, 1.703, 7.862], [1.232, 5.803, 6.646], [1.124, 7.873, 8.177], [5.195, 2.74, 6.903], [3.326, 0.02, 1.967], [4.236, 4.328, 9.182], [8.536, 2.727, 0.679], [8.823, 5.249, 10.147], [0.188, 0.479, 5.664], [6.864, 1.255, 3.694], [5.84, 5.651, 1.69], [8.155, 4.755, 2.439], [4.883, 2.189, 2.067], [9.991, 8.782, 1.014], [6.308, 7.681, 6.99], [10.088, 8.04, 5.844], [2.342, 3.341, 7.829], [6.304, 3.816, 0.154], [6.159, 3.832, 3.663], [4.547, 1.984, 4.572], [8.812, 5.1, 5.392], [0.145, 4.174, 1.853], [2.634, 1.58, 6.04]], "Sc": [[9.855, 5.299, 3.66], [7.755, 7.057, 5.871]], "Si": [[9.912, 9.432, 4.966], [5.965, 7.056, 0.842], [0.458, 8.224, 2.369], [5.754, 4.887, 9.275], [7.159, 9.944, 3.666], [3.543, 1.54, 1.451], [5.357, 7.852, 8.264], [6.768, 2.927, 7.385], [6.761, 0.226, 9.351], [3.343, 8.73, 1.429], [2.612, 6.278, 2.995], [1.046, 1.709, 6.272], [9.282, 3.767, 6.26], [3.826, 0.026, 9.207], [8.372, 8.905, 0.907], [0.787, 3.196, 8.514], [5.338, 7.605, 3.452], [1.719, 3.881, 1.391], [6.653, 5.227, 3.031], [3.13, 3.17, 9.261], [5.647, 2.315, 3.476], [0.226, 7.02, 7.126], [8.944, 4.231, 1.097], [1.739, 4.687, 5.52], [8.582, 5.219, 8.502], [3.889, 2.622, 5.877], [7.078, 2.417, 10.251], [2.576, 8.459, 8.482]]}}, "structure_relaxed_by_dft": {"cubic_cell_side_angstrom": 10.278, "positions_angstrom": {"N": [[1.549, 5.497, 4.061], [6.655, 6.593, 3.991], [3.013, 8.976, 10.069], [5.689, 6.615, 9.515], [9.684, 4.015, 7.943], [6.962, 4.553, 8.047], [5.405, 9.573, 8.91], [1.601, 3.599, 9.988], [7.079, 1.777, 8.616], [4.904, 8.038, 1.772], [3.632, 1.617, 9.942], [0.555, 3.263, 5.605], [8.967, 6.638, 7.681], [2.092, 7.78, 2.218]], "O": [[2.682, 5.16, 1.762], [5.792, 9.093, 4.037], [7.859, 9.65, 2.254], [2.889, 9.995, 7.901], [3.786, 7.553, 7.879], [6.511, 1.028, 0.541], [2.308, 2.516, 1.974], [0.341, 9.4, 3.533], [7.947, 2.803, 6.217], [9.78, 7.047, 2.912], [8.041, 9.577, 9.751], [3.952, 6.773, 3.84], [8.251, 9.462, 4.833], [3.255, 4.103, 5.583], [7.503, 7.509, 0.961], [0.565, 1.708, 7.869], [1.225, 5.788, 6.646], [1.125, 7.905, 8.132], [5.192, 2.721, 6.881], [3.346, 0.032, 1.965], [4.266, 4.323, 9.163], [8.572, 2.734, 0.635], [8.826, 5.264, 10.133], [0.218, 0.429, 5.711], [6.846, 1.241, 3.68], [5.81, 5.628, 1.692], [8.151, 4.757, 2.418], [4.875, 2.214, 2.05], [9.98, 8.75, 1.017], [6.31, 7.7, 7.019], [10.059, 8.002, 5.805], [2.382, 3.324, 7.813], [6.339, 3.82, 0.15], [6.162, 3.819, 3.661], [4.525, 1.981, 4.546], [8.85, 5.099, 5.395], [0.146, 4.208, 1.828], [2.647, 1.559, 6.032]], "Sc": [[9.858, 5.318, 3.64], [7.742, 7.063, 5.913]], "Si": [[9.904, 9.421, 4.968], [5.948, 7.039, 0.867], [0.441, 8.236, 2.386], [5.777, 4.892, 9.281], [7.149, 9.929, 3.668], [3.53, 1.553, 1.456], [5.349, 7.86, 8.288], [6.77, 2.916, 7.365], [6.755, 0.222, 9.377], [3.334, 8.731, 1.44], [2.603, 6.292, 3.014], [1.059, 1.685, 6.288], [9.292, 3.76, 6.25], [3.807, 0.031, 9.231], [8.362, 8.876, 0.918], [0.815, 3.217, 8.483], [5.337, 7.599, 3.48], [1.716, 3.908, 1.367], [6.646, 5.216, 3.019], [3.147, 3.179, 9.244], [5.639, 2.305, 3.465], [0.227, 7.017, 7.107], [8.938, 4.239, 1.083], [1.732, 4.68, 5.515], [8.596, 5.221, 8.494], [3.878, 2.622, 5.857], [7.107, 2.421, 10.231], [2.574, 8.466, 8.474]]}}, "run_times": ["a learned potential's quench at 7 K/ps in LAMMPS, 4 melts to a run, 4 runs (400 to 402 atoms): 4,833 to 4,953 s each on 4 vCPUs (AMD EPYC).", "a learned potential's quench of 6 small cells in LAMMPS (82 atoms): 233 s on 4 vCPUs (AMD EPYC).", "r²SCAN relaxation, 6 runs (77 to 82 atoms): 14 to 27 s each on 16 vCPUs (AMD EPYC).", "r²SCAN single point, 6 runs (77 to 82 atoms): 8 to 36 s each on 16 vCPUs (AMD EPYC, Intel Xeon).", "HSE06 single point, 6 runs (77 to 82 atoms): 22 to 97 s each on 16 vCPUs (AMD EPYC, Intel Xeon)."]}